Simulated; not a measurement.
{"material": "Pnma Sn₂S₃(001) on R-3m GeSb₂Te₄(0001)", "family": "junctions of semiconductors and insulators", "design": {"substrate": "GeSb2Te4", "film": "Sn2S3", "fit": 1}, "method": "One abrupt interface between two stoichiometric slabs in vacuum, at 0 K, with the film strained to the substrate. Indices are on the axes of each space group's standard setting. Each crystal was relaxed beforehand in r²SCAN+rVV10 in VASP. The learned potential PET-MAD ranked its faces and endings, and with D3 chose the arrangement, and but for magnetic metals and some other magnets set the film's thinning and inner displacements and each slab's far face, which DFT holds as they are. r²SCAN+rVV10 in our DFT code (PAW, 480 eV, dipole correction) relaxed up to 6 Å on each side of the interface, and the same atoms of each slab alone, for up to three pairs of endings. The values are those of the pair with the highest work of separation less the cost of its two cuts, which is the potential's less what the bare slabs gain in DFT. Band edges are those of the unstrained bulk crystals in HSE06, plus any spin–orbit shift, lined up by the atoms' potentials in each slab's middle, and followed to the interface along any field there. The spin–orbit shifts of GeSb₂Te₄ are HSE06's own, on that build. They're how far the whole zone's edges move, against the mean potential, when the coupling is turned on. The spin–orbit shifts of Sn₂S₃ are from r²SCAN in VASP.", "check_against_measurements": {"summary": "The valence offsets were compared with published measurements on 103 pairs, whatever face was measured, and the conduction offsets on 40, many of them derived from measured gaps. They were 0.91 and 0.93 eV off (root mean square). Half of the valence offsets were within 0.38 eV, but 19 missed by over 1 eV, and the worst by 3.9 eV. Sorted afterwards, those with a face that is said to be made neutral by a partly filled plane, or with a warning of a field, did no better than predicting no change, and those with a gap of over 6 eV were about 1.2 eV off. The work and the dipole are unchecked. About a fifth of the library was added after this comparison: most of its magnets, ordered alloys and semimetals, every crystal of over 24 atoms, and those with Pr, Nd or a noble gas.", "properties": {"valence offset": {"bar": "missed, with a mean error in a change of 0.92 eV, against a bar of 0.35 and 1.76 for predicting no change", "least_change_taken_as_resolved": "0.95 eV"}, "conduction offset": {"bar": "missed, with a mean error in a change of 0.70 eV, against a bar of 0.35 and 1.42 for predicting no change", "least_change_taken_as_resolved": "0.95 eV"}}}, "known_limit": "Our DFT code often warns that a k-mesh, which is shifted off Γ, lacks the crystal's symmetry. For 107 bulk crystals with that warning, the HSE06 gaps were within 0.1 eV of VASP's. Its effect on the slabs is untested.", "warnings": ["GeSb₂Te₄ is a small ordered cell, which stands for a crystal whose mixed atoms are usually disordered. Its gap and band edges may differ from a random one's by a few tenths of an eV.", "Nothing tests how far the two crystals would react in time, or whether this interface could be grown. Other faces, endings or oxygen contents can give very different values."], "caution": "Some of these results are doubtful; see the notes after them.", "substrate": {"formula": "GeSb2Te4", "space_group": "R-3m", "lattice_lengths_A": [4.26, 4.26, 41.25], "face": "(0001)", "cells_in_the_ending": 1, "outer_planes_before_relaxing": "Te, Sb at 1.7 Å", "on_the_relaxed_bare_face": "each element's outermost atom lies at a depth of 0.0 Å for Te, 1.7 Å for Sb and 5.4 Å for Ge", "hse06_gap_eV": 0.12, "r2scan_rvv10_gap_without_spin_orbit_coupling_eV": 0.31, "spin_orbit_coupling_included": true, "bare_ionisation_energy_eV": 4.61, "bare_electron_affinity_eV": 4.49}, "film": {"formula": "Sn2S3", "space_group": "Pnma", "lattice_lengths_A": [8.954, 3.755, 14.103], "face": "(001)", "cells_in_the_ending": 1, "outer_planes_before_relaxing": "S, Sn at 0.6 Å, S at 1.5 Å, Sn at 2.3 Å", "on_the_relaxed_bare_face": "each element's outermost atom lies at a depth of 0.0 Å for S and 0.7 Å for Sn", "note": "The lattice lengths are the unstrained crystal's, and the bare levels the strained film's.", "hse06_gap_eV": 1.21, "r2scan_rvv10_gap_without_spin_orbit_coupling_eV": 0.81, "spin_orbit_coupling_included": true, "bare_ionisation_energy_eV": 5.55, "bare_electron_affinity_eV": 4.33}, "fit": "2 cells of Sn₂S₃(001) on 4 of GeSb₂Te₄(0001), with [010] along [10-10], in 62.9 Å² and 136 atoms; the film is strained by −1.8% and −4.9% in the plane and +4.0% along its normal", "values": {"valence_offset_eV": -0.74, "conduction_offset_eV": 0.35, "work_of_separation_J_per_m2": 0.25, "shortest_distance_across_A": 3.55, "interface_dipole_eV": 0.2, "alignment": "straddling (type I), with the lower conduction edge in GeSb₂Te₄ and the higher valence edge in GeSb₂Te₄"}, "standard_errors": {}, "definitions": {"valence_offset_eV": "The film's valence edge less the substrate's.", "conduction_offset_eV": "The film's conduction edge less the substrate's.", "work_of_separation_J_per_m2": "The energy to part the interface into two relaxed slabs, with the film still strained.", "shortest_distance_across_A": "The shortest distance between an atom of the substrate and one of the film.", "interface_dipole_eV": "How far joining raises the film's levels against the substrate's, from where a common vacuum level puts them."}, "search": ["the learned potential PET-MAD, with D3's dispersion, relaxed 32 placings, and has a work of separation of 0.26 J/m² for this one", "GeSb₂Te₄ ends, before relaxing and in one cell of its face, in Te, Sb at 1.7 Å", "Sn₂S₃ ends, before relaxing and in one cell of its face, in S, Sn at 0.6 Å, S at 1.5 Å, Sn at 2.3 Å"], "other_endings": [], "bonding": "shortest distance across 3.55 Å (S–Te, the film's atom first); contacts within 1.17 times their covalent radii and 0.7 Å of both atoms' shortest: none", "structure": {"cell_A": [[0.0, 7.378, 0.0], [-8.52, 0.0, 0.0], [0.0, 0.0, 69.12]], "symbols": "Te Sb Te Ge Te Sb Te Te Sb Te Ge Te Sb Te Te Sb Te Ge Te Sb Te Te Sb Te Ge Te Sb Te Te Sb Te Ge Te Sb Te Te Sb Te Ge Te Sb Te Te Sb Te Ge Te Sb Te Te Sb Te Ge Te Sb Te S Sn S Sn S S Sn S Sn S S Sn S Sn S S Sn S Sn S S Sn S Sn S S Sn S Sn S S Sn S Sn S S Sn S Sn S S Sn S Sn S S Sn S Sn S S Sn S Sn S S Sn S Sn S S Sn S Sn S S Sn S Sn S S Sn S Sn S S Sn S Sn S", "substrate_atoms": 56, "positions_from_the_learned_potential_A": [[-4.26, 2.46, 6.81], [-2.12, 1.23, 8.51], [-4.26, 0.0, 10.52], [-4.26, 2.46, 12.18], [-2.13, 1.23, 13.87], [-2.13, 3.69, 15.87], [-4.26, 2.46, 17.57], [-2.13, 1.23, 20.53], [-4.26, 0.0, 22.23], [-4.26, 2.46, 24.24], [-2.13, 1.23, 25.93], [-2.14, 3.68, 27.57], [-4.24, 2.49, 29.61], [-2.18, 1.23, 31.28], [-6.39, 6.15, 6.81], [-4.25, 4.92, 8.51], [-6.39, 3.69, 10.52], [-6.39, 6.15, 12.18], [-4.26, 4.92, 13.87], [-4.26, 7.38, 15.87], [-6.39, 6.15, 17.57], [-4.26, 4.92, 20.53], [-6.39, 3.69, 22.23], [-6.39, 6.15, 24.24], [-4.26, 4.92, 25.93], [-4.24, 0.02, 27.57], [-6.38, 6.14, 29.59], [-4.25, 4.93, 31.33], [-8.52, 2.46, 6.81], [-6.38, 1.23, 8.51], [-8.52, 0.0, 10.52], [-8.52, 2.46, 12.18], [-6.39, 1.23, 13.87], [-6.39, 3.69, 15.87], [-8.52, 2.46, 17.57], [-6.39, 1.23, 20.53], [-8.52, 0.0, 22.23], [-8.52, 2.46, 24.24], [-6.39, 1.23, 25.93], [-6.41, 3.7, 27.57], [-8.52, 2.45, 29.59], [-6.41, 1.23, 31.32], [-2.13, 6.15, 6.81], [-8.51, 4.92, 8.51], [-2.13, 3.69, 10.52], [-2.13, 6.15, 12.18], [-0.0, 4.92, 13.87], [-0.0, 7.38, 15.87], [-2.13, 6.15, 17.57], [-0.0, 4.92, 20.53], [-2.13, 3.69, 22.23], [-2.13, 6.15, 24.24], [-0.0, 4.92, 25.93], [-8.52, 7.37, 27.57], [-2.16, 6.18, 29.59], [-8.48, 4.92, 31.23], [-5.34, 6.81, 62.31], [-3.64, 1.28, 61.57], [-8.18, 1.28, 60.74], [-6.53, 6.81, 60.08], [-2.26, 6.81, 59.11], [-4.94, 1.28, 59.28], [-0.67, 1.28, 58.36], [-7.55, 6.81, 57.67], [-3.54, 6.82, 56.74], [-1.8, 1.27, 56.09], [-6.06, 1.28, 54.94], [-7.8, 6.83, 54.28], [-3.33, 6.81, 53.38], [-4.96, 1.29, 52.66], [-0.66, 1.26, 51.82], [-6.52, 6.82, 51.87], [-2.21, 6.8, 51.03], [-3.84, 1.27, 50.3], [-7.9, 1.26, 49.4], [-1.12, 6.81, 48.75], [-5.38, 6.81, 47.6], [-3.64, 1.27, 46.95], [-8.11, 1.28, 46.05], [-6.48, 6.81, 45.32], [-2.25, 6.81, 44.49], [-4.92, 1.28, 44.54], [-0.7, 1.28, 43.69], [-7.59, 6.81, 42.96], [-3.54, 6.82, 42.07], [-1.8, 1.27, 41.42], [-6.06, 1.28, 40.26], [-7.8, 6.83, 39.61], [-3.29, 6.82, 38.7], [-4.92, 1.28, 38.0], [-0.68, 1.28, 37.14], [-6.5, 6.82, 37.23], [-2.25, 6.82, 36.32], [-3.88, 1.28, 35.61], [-7.83, 1.28, 34.87], [-1.01, 6.81, 34.11], [-5.34, 3.12, 62.31], [-3.64, 4.97, 61.57], [-8.18, 4.97, 60.74], [-6.53, 3.12, 60.08], [-2.26, 3.12, 59.11], [-4.94, 4.97, 59.28], [-0.67, 4.97, 58.36], [-7.55, 3.12, 57.67], [-3.54, 3.13, 56.74], [-1.8, 4.96, 56.09], [-6.06, 4.97, 54.94], [-7.8, 3.14, 54.28], [-3.33, 3.12, 53.38], [-4.96, 4.98, 52.66], [-0.66, 4.95, 51.82], [-6.52, 3.13, 51.87], [-2.21, 3.11, 51.03], [-3.84, 4.96, 50.3], [-7.9, 4.95, 49.4], [-1.12, 3.12, 48.75], [-5.38, 3.12, 47.6], [-3.64, 4.96, 46.95], [-8.11, 4.97, 46.05], [-6.48, 3.12, 45.32], [-2.25, 3.12, 44.49], [-4.92, 4.96, 44.54], [-0.7, 4.97, 43.69], [-7.59, 3.12, 42.96], [-3.54, 3.13, 42.07], [-1.8, 4.96, 41.42], [-6.06, 4.97, 40.26], [-7.8, 3.14, 39.61], [-3.28, 3.13, 38.7], [-4.92, 4.97, 38.01], [-0.66, 4.97, 37.11], [-6.5, 3.13, 37.23], [-2.25, 3.13, 36.31], [-3.88, 4.97, 35.61], [-7.83, 4.96, 34.83], [-1.02, 3.12, 34.1]], "relaxed_positions_A": [[-4.26, 2.46, 6.81], [-2.12, 1.23, 8.51], [-4.26, 0.0, 10.52], [-4.26, 2.46, 12.18], [-2.13, 1.23, 13.87], [-2.13, 3.69, 15.87], [-4.26, 2.46, 17.57], [-2.13, 1.23, 20.53], [-4.26, 0.0, 22.23], [-4.26, 2.46, 24.24], [-2.13, 1.23, 25.93], [-2.15, 3.68, 27.61], [-4.24, 2.5, 29.61], [-2.18, 1.24, 31.28], [-6.39, 6.15, 6.81], [-4.25, 4.92, 8.51], [-6.39, 3.69, 10.52], [-6.39, 6.15, 12.18], [-4.26, 4.92, 13.87], [-4.26, 7.38, 15.87], [-6.39, 6.15, 17.57], [-4.26, 4.92, 20.53], [-6.39, 3.69, 22.23], [-6.39, 6.15, 24.24], [-4.26, 4.92, 25.93], [-4.24, 0.01, 27.61], [-6.38, 6.15, 29.61], [-4.25, 4.93, 31.34], [-8.52, 2.46, 6.81], [-6.38, 1.23, 8.51], [-8.52, 0.0, 10.52], [-8.52, 2.46, 12.18], [-6.39, 1.23, 13.87], [-6.39, 3.69, 15.87], [-8.52, 2.46, 17.57], [-6.39, 1.23, 20.53], [-8.52, 0.0, 22.23], [-8.52, 2.46, 24.24], [-6.39, 1.23, 25.93], [-6.41, 3.7, 27.61], [-8.51, 2.45, 29.59], [-6.41, 1.23, 31.34], [-2.13, 6.15, 6.81], [-8.51, 4.92, 8.51], [-2.13, 3.69, 10.52], [-2.13, 6.15, 12.18], [0.0, 4.92, 13.87], [0.0, 7.38, 15.87], [-2.13, 6.15, 17.57], [0.0, 4.92, 20.53], [-2.13, 3.69, 22.23], [-2.13, 6.15, 24.24], [0.0, 4.92, 25.93], [-8.51, 7.37, 27.61], [-2.17, 6.2, 29.59], [-8.47, 4.92, 31.25], [-5.33, 6.81, 62.34], [-3.63, 1.28, 61.6], [-8.17, 1.28, 60.77], [-6.52, 6.81, 60.11], [-2.24, 6.81, 59.14], [-4.93, 1.28, 59.31], [-0.66, 1.28, 58.39], [-7.53, 6.81, 57.7], [-3.52, 6.82, 56.77], [-1.78, 1.27, 56.12], [-6.04, 1.28, 54.97], [-7.78, 6.82, 54.31], [-3.32, 6.81, 53.41], [-4.95, 1.29, 52.69], [-0.64, 1.26, 51.85], [-6.5, 6.82, 51.9], [-2.2, 6.8, 51.06], [-3.83, 1.27, 50.33], [-7.89, 1.26, 49.43], [-1.1, 6.81, 48.78], [-5.37, 6.81, 47.63], [-3.63, 1.27, 46.98], [-8.09, 1.28, 46.08], [-6.47, 6.81, 45.35], [-2.24, 6.81, 44.51], [-4.91, 1.27, 44.56], [-0.69, 1.28, 43.72], [-7.58, 6.8, 42.99], [-3.52, 6.82, 42.1], [-1.78, 1.27, 41.45], [-6.04, 1.28, 40.29], [-7.78, 6.82, 39.64], [-3.28, 6.81, 38.72], [-4.92, 1.28, 38.02], [-0.66, 1.28, 37.15], [-6.5, 6.81, 37.25], [-2.22, 6.81, 36.34], [-3.87, 1.28, 35.65], [-7.84, 1.28, 34.84], [-1.03, 6.81, 34.12], [-5.33, 3.12, 62.34], [-3.63, 4.96, 61.6], [-8.17, 4.96, 60.77], [-6.52, 3.12, 60.11], [-2.24, 3.12, 59.14], [-4.93, 4.97, 59.31], [-0.66, 4.97, 58.39], [-7.53, 3.12, 57.7], [-3.52, 3.13, 56.77], [-1.78, 4.96, 56.12], [-6.04, 4.97, 54.97], [-7.78, 3.14, 54.31], [-3.32, 3.12, 53.41], [-4.95, 4.97, 52.69], [-0.64, 4.95, 51.85], [-6.5, 3.13, 51.9], [-2.2, 3.11, 51.06], [-3.83, 4.96, 50.33], [-7.89, 4.95, 49.43], [-1.1, 3.12, 48.78], [-5.37, 3.12, 47.63], [-3.63, 4.95, 46.98], [-8.09, 4.97, 46.08], [-6.47, 3.12, 45.35], [-2.24, 3.12, 44.51], [-4.91, 4.96, 44.56], [-0.69, 4.97, 43.72], [-7.58, 3.12, 42.99], [-3.52, 3.13, 42.1], [-1.78, 4.96, 41.45], [-6.04, 4.97, 40.29], [-7.78, 3.14, 39.64], [-3.28, 3.12, 38.72], [-4.92, 4.97, 38.02], [-0.64, 4.97, 37.13], [-6.51, 3.13, 37.25], [-2.23, 3.13, 36.34], [-3.87, 4.97, 35.65], [-7.84, 4.96, 34.79], [-1.05, 3.12, 34.12]], "largest_force_eV_per_A": 0.039}, "notes_on_the_results": {"warnings": ["Spin–orbit coupling may close or invert GeSb₂Te₄'s gap, so its edges may be out by a few tenths of an eV.", "The comparison with measurements had no search of the whole zone, and took every spin–orbit shift from r²SCAN, so it doesn't test how the edges of GeSb₂Te₄ are found here."]}, "run_times": ["structure search with the learned potential PET-MAD and D3 (136 atoms): 229 s on 16 vCPUs (AMD EPYC).", "r²SCAN+rVV10 potentials and edges of a bulk crystal in our DFT code, 2 runs (7 to 20 atoms): 18 to 20 s each on 16 vCPUs (AMD EPYC, Intel Xeon).", "HSE06 band edges of a bulk crystal in our DFT code (7 atoms): 31 s on 16 vCPUs (AMD EPYC).", "HSE06 band edges of a bulk crystal in our DFT code (20 atoms): 7 s on 60 vCPUs (AMD EPYC).", "r²SCAN+rVV10 relaxation of a slab in our DFT code, 3 runs (56 to 136 atoms): 42 to 288 s each on 16 vCPUs (AMD EPYC, Intel Xeon).", "r²SCAN+rVV10 single point of a slab in our DFT code, 3 runs (56 to 136 atoms): 72 to 429 s each on 16 vCPUs (AMD EPYC).", "HSE06 band edges of GeSb₂Te₄, at listed points and over the zone, in our DFT code (7 atoms): 35 s on 16 vCPUs (Intel Xeon).", "HSE06 band edges of GeSb₂Te₄ over the zone, without and with spin–orbit coupling, each started from r²SCAN, in our DFT code (7 atoms): 131 s on 16 vCPUs (Intel Xeon).", "HSE06 band edges of Sn₂S₃, at listed points and over the zone, in our DFT code (20 atoms): 19 s on 16 vCPUs (AMD EPYC)."]}